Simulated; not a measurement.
{"formula": "UO2Br2", "space_group": "Pnma", "property": "Bader charges", "method": {"name": "r²SCAN, with Bader's analysis of the density", "program": "our DFT code", "known_error": "In our tests on over 100 crystals, our DFT code's and VASP's mean charges of an element differed by 0.01 e in the median, and by about 0.3 e at most, in perchlorates, where our DFT code's match a calculation with all the electrons."}, "notes": ["Sites are numbered by element in the order of the structure's list, and are given only where an element's atoms differ by 0.05 e or more.", "A Bader charge is not an oxidation state: in a salt it's usually smaller, and in an alloy it also counts how the atoms share the space.", "Our own script averages the atoms' charges, and gives any maximum of the density on a bond between two like atoms of a non-metal or metalloid to those atoms.", "The values leave out spin–orbit coupling.", "The remaining notes are on the crystal's structure and ground state.", "Where empty 5f levels set the gap, that in r²SCAN can be far narrower than a hybrid functional's, and we haven't tested it against measurement.", "With spin–orbit coupling a gap in r²SCAN is usually too narrow, so it needn't be nearer the real one than the gap without."], "values": {"mean_charges_e": {"U": 2.84, "O": -0.92, "Br": -0.51}, "charges_of_unlike_sites_e": {"O1": -0.83, "O2": -1.01}, "mean_basin_volumes_Å3": {"U": 16.4, "O": 16.6, "Br": 34.2}}, "structure": {"cell": {"a": 5.93, "b": 8.93, "c": 8.914}, "sites": [["U", "4c", 0.0708, 0.25, 0.0739], ["O", "4c", 0.2822, 0.25, 0.9382], ["O", "4c", 0.3567, 0.25, 0.2787], ["Br", "8d", 0.2082, 0.5584, 0.1182]], "relaxed_in": "r²SCAN", "starting_structure": "a guess, made by putting other elements into another crystal's structure, and relaxing or resizing it with learned potentials"}, "ground_state": {"method": "r²SCAN", "program": "our DFT code", "energy_above_hull_meV_per_atom": 0, "magnetic_order": "none"}, "run_times": {"this_property": ["Our DFT code, r²SCAN single point with Bader charges (20 atoms, 90 k-points): 2.6 min on 4 vCPUs (Intel Xeon)."]}}